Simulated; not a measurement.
{"material": "Pnma BiF₃(010) on P-4m2 HgCdTe₂(001) [zincblende (100)]", "family": "junctions of semiconductors and insulators", "design": {"substrate": "HgCdTe2", "film": "BiF3", "fit": 1}, "method": "One abrupt interface between two stoichiometric slabs in vacuum, at 0 K, with the film strained to the substrate. Indices are on the axes of each space group's standard setting. Each crystal was relaxed beforehand in r²SCAN+rVV10 in VASP. The learned potential PET-MAD ranked its faces and endings, and with D3 chose the arrangement, and but for magnetic metals and some other magnets set the film's thinning and inner displacements and each slab's far face, which DFT holds as they are. r²SCAN+rVV10 in our DFT code (PAW, 480 eV, dipole correction) relaxed up to 6 Å on each side of the interface, and the same atoms of each slab alone, for up to three pairs of endings. The values are those of the pair with the highest work of separation less the cost of its two cuts, which is the potential's less what the bare slabs gain in DFT. Band edges are those of the unstrained bulk crystals in HSE06, plus any spin–orbit shift, lined up by the atoms' potentials in each slab's middle, and followed to the interface along any field there. The spin–orbit shifts of HgCdTe₂ and BiF₃ are HSE06's own, on that build. They're how far the whole zone's edges move, against the mean potential, when the coupling is turned on.", "check_against_measurements": {"summary": "The valence offsets were compared with published measurements on 103 pairs, whatever face was measured, and the conduction offsets on 40, many of them derived from measured gaps. They were 0.91 and 0.93 eV off (root mean square). Half of the valence offsets were within 0.38 eV, but 19 missed by over 1 eV, and the worst by 3.9 eV. Sorted afterwards, those with a face that is said to be made neutral by a partly filled plane, or with a warning of a field, did no better than predicting no change, and those with a gap of over 6 eV were about 1.2 eV off. The work and the dipole are unchecked. About a fifth of the library was added after this comparison: most of its magnets, ordered alloys and semimetals, every crystal of over 24 atoms, and those with Pr, Nd or a noble gas.", "properties": {"valence offset": {"bar": "missed, with a mean error in a change of 0.92 eV, against a bar of 0.35 and 1.76 for predicting no change", "least_change_taken_as_resolved": "0.95 eV"}, "conduction offset": {"bar": "missed, with a mean error in a change of 0.70 eV, against a bar of 0.35 and 1.42 for predicting no change", "least_change_taken_as_resolved": "0.95 eV"}}}, "warnings": ["Under this face, HgCdTe₂'s ordered cell has planes with unlike shares of Hg and Cd, where a random alloy's are alike. So its bare levels and the values belong to this ordering and ending, and needn't be the alloy's.", "HgCdTe₂ is a small ordered cell, which stands for a crystal whose mixed atoms are usually disordered. Its gap and band edges may differ from a random one's by a few tenths of an eV.", "Nothing tests how far the two crystals would react in time, or whether this interface could be grown. Other faces, endings or oxygen contents can give very different values."], "caution": "Some of these results are doubtful; see the notes after them.", "substrate": {"formula": "HgCdTe2", "space_group": "P-4m2", "lattice_lengths_A": [4.609, 4.609, 6.555], "face": "(001)", "cells_in_the_ending": 2, "outer_planes_before_relaxing": "Hg, Te₂ at 1.6 Å", "on_the_relaxed_bare_face": "each element's outermost atom lies at a depth of 0.0 Å for Hg, 0.1 Å for Te and 1.8 Å for Cd", "hse06_gap_eV": 0.38, "r2scan_rvv10_gap_without_spin_orbit_coupling_eV": 0.29, "spin_orbit_coupling_included": true, "bare_ionisation_energy_eV": 5.03, "bare_electron_affinity_eV": 4.64}, "film": {"formula": "BiF3", "space_group": "Pnma", "lattice_lengths_A": [6.781, 7.146, 4.369], "face": "(010)", "cells_in_the_ending": 1, "outer_planes_before_relaxing": "F₂, Bi₂F₂ at 1.3 Å, F₂ at 2.6 Å", "on_the_relaxed_bare_face": "each element's outermost atom lies at a depth of 0.0 Å for F and 1.3 Å for Bi", "note": "The lattice lengths are the unstrained crystal's, and the bare levels the strained film's.", "hse06_gap_eV": 5.42, "r2scan_rvv10_gap_without_spin_orbit_coupling_eV": 5.67, "spin_orbit_coupling_included": true, "bare_ionisation_energy_eV": 9.61, "bare_electron_affinity_eV": 4.19}, "fit": "3 cells of BiF₃(010) on 4 of HgCdTe₂(001), with [100] along [110], in 85.0 Å² and 208 atoms; the film is strained by −0.5% and −3.9% in the plane and +1.9% along its normal", "values": {"valence_offset_eV": -4.43, "conduction_offset_eV": 0.61, "work_of_separation_J_per_m2": 0.25, "shortest_distance_across_A": 2.77, "interface_dipole_eV": 0.15, "alignment": "straddling (type I), with the lower conduction edge in HgCdTe₂ and the higher valence edge in HgCdTe₂"}, "standard_errors": {}, "definitions": {"valence_offset_eV": "The film's valence edge less the substrate's.", "conduction_offset_eV": "The film's conduction edge less the substrate's.", "work_of_separation_J_per_m2": "The energy to part the interface into two relaxed slabs, with the film still strained.", "shortest_distance_across_A": "The shortest distance between an atom of the substrate and one of the film.", "interface_dipole_eV": "How far joining raises the film's levels against the substrate's, from where a common vacuum level puts them."}, "search": ["the learned potential PET-MAD, with D3's dispersion, relaxed 32 placings, and has a work of separation of 0.24 J/m² for this one", "HgCdTe₂(001) is made neutral by a partly filled outer plane, and ends, before relaxing and in 2 cells of its face, in Hg, Te₂ at 1.6 Å", "BiF₃ ends, before relaxing and in one cell of its face, in F₂, Bi₂F₂ at 1.3 Å, F₂ at 2.6 Å", "HgCdTe₂'s indices are on its ordered cell's axes, and its (001) is the (100) face of its parent zincblende"], "other_endings": [], "bonding": "shortest distance across 2.77 Å (F–Hg, the film's atom first); contacts within 1.17 times their covalent radii and 0.7 Å of both atoms' shortest: none", "structure": {"cell_A": [[4.609, 4.609, 0.0], [-9.218, 9.218, 0.0], [0.0, 0.0, 60.48]], "symbols": "Hg Te Te Cd Cd Te Te Hg Hg Te Te Cd Cd Te Te Hg Hg Te Te Cd Cd Te Te Hg Hg Te Te Cd Cd Te Te Hg Hg Te Te Cd Cd Te Te Hg Hg Te Te Cd Cd Te Te Hg Hg Te Te Cd Cd Te Te Hg Hg Te Te Cd Cd Te Te Hg F F Bi Bi F F F F F F Bi Bi F F F F F F Bi Bi F F F F F F Bi Bi F F F F F F Bi Bi F F F F F F Bi Bi F F F F F F Bi Bi F F F F F F Bi Bi F F F F F F Bi Bi F F F F F F Bi Bi F F F F F F Bi Bi F F F F F F Bi Bi F F F F F F Bi Bi F F F F F F Bi Bi F F F F F F Bi Bi F F F F F F Bi Bi F F F F F F Bi Bi F F F F F F Bi Bi F F F F", "substrate_atoms": 64, "positions_from_the_learned_potential_A": [[0.0, 0.0, 6.84], [0.0, 6.58, 6.94], [-0.0, 2.63, 6.95], [-6.91, 11.51, 8.64], [2.3, 6.9, 8.65], [2.32, 4.6, 10.28], [-2.32, 4.6, 10.28], [0.0, 0.0, 11.93], [0.0, 4.61, 11.93], [-0.0, 6.91, 13.57], [0.0, 2.3, 13.57], [2.3, 2.3, 15.2], [2.3, 6.91, 15.2], [2.3, 4.61, 16.83], [-2.3, 4.61, 16.83], [0.0, 0.0, 18.48], [0.0, 4.61, 18.48], [-0.0, 6.91, 20.13], [0.0, 2.3, 20.13], [2.3, 2.3, 21.76], [2.3, 6.91, 21.76], [2.3, 4.61, 23.39], [-2.3, 4.61, 23.39], [0.0, 0.0, 25.04], [0.0, 4.61, 25.04], [0.02, 6.9, 26.68], [-0.01, 2.33, 26.66], [2.3, 2.32, 28.31], [-2.29, 2.31, 28.37], [2.71, 4.6, 30.01], [-2.57, 4.6, 30.06], [0.08, 4.57, 30.18], [-4.61, 4.61, 6.84], [-4.61, 11.19, 6.94], [-4.61, 7.24, 6.95], [-2.3, 6.91, 8.64], [-2.31, 11.51, 8.65], [-2.29, 9.21, 10.28], [-6.93, 9.21, 10.28], [-4.61, 4.61, 11.93], [-4.61, 9.22, 11.93], [-4.61, 11.52, 13.57], [-4.61, 6.91, 13.57], [-2.3, 6.91, 15.2], [-2.3, 11.52, 15.2], [-2.3, 9.22, 16.83], [-6.91, 9.22, 16.83], [-4.61, 4.61, 18.48], [-4.61, 9.22, 18.48], [-4.61, 11.52, 20.13], [-4.61, 6.91, 20.13], [-2.3, 6.91, 21.76], [-2.3, 11.52, 21.76], [-2.3, 9.22, 23.39], [-6.91, 9.22, 23.39], [-4.61, 4.61, 25.04], [-4.61, 9.22, 25.04], [-4.62, 11.51, 26.64], [-4.61, 6.92, 26.66], [-2.3, 6.86, 28.32], [-2.32, 11.49, 28.29], [-2.04, 9.18, 29.95], [-7.31, 9.21, 29.9], [-4.68, 9.22, 30.11], [-3.28, 10.71, 53.64], [-4.72, 7.54, 53.64], [-5.94, 6.15, 52.34], [-4.67, 9.49, 52.33], [-5.64, 11.67, 52.29], [-6.83, 8.26, 52.29], [-4.69, 7.55, 50.98], [-3.27, 10.74, 50.97], [-4.04, 13.08, 49.99], [-5.42, 9.85, 49.99], [-7.41, 9.95, 48.66], [-3.94, 11.09, 48.66], [-3.09, 8.92, 48.65], [-6.51, 7.74, 48.65], [-5.42, 9.83, 47.34], [-4.08, 13.09, 47.34], [-3.26, 10.78, 46.33], [-4.64, 7.52, 46.33], [-5.9, 6.03, 45.0], [-4.77, 9.52, 45.02], [-5.62, 11.7, 45.03], [-6.81, 8.25, 45.01], [-4.62, 7.53, 43.7], [-3.28, 10.79, 43.7], [-4.05, 13.09, 42.68], [-5.39, 9.81, 42.68], [-7.39, 9.97, 41.37], [-3.9, 11.08, 41.36], [-3.05, 8.88, 41.39], [-6.51, 7.73, 41.39], [-5.42, 9.83, 40.05], [-4.08, 13.09, 40.06], [-3.26, 10.78, 39.04], [-4.64, 7.52, 39.04], [-5.91, 6.02, 37.76], [-4.78, 9.5, 37.74], [-5.6, 11.7, 37.74], [-6.8, 8.25, 37.74], [-4.65, 7.49, 36.41], [-3.32, 10.74, 36.4], [-3.89, 13.08, 35.45], [-5.43, 9.75, 35.35], [-7.42, 9.88, 34.06], [-4.03, 11.12, 34.1], [-3.03, 8.96, 34.04], [-6.48, 7.78, 33.88], [-5.34, 10.04, 32.68], [-4.2, 13.09, 32.85], [-0.21, 7.63, 53.64], [-1.65, 4.47, 53.64], [-2.87, 3.08, 52.34], [-1.6, 6.42, 52.33], [-2.57, 8.6, 52.29], [-3.76, 5.19, 52.29], [-1.62, 4.48, 50.98], [-0.2, 7.67, 50.97], [-0.97, 10.01, 49.99], [-2.35, 6.78, 49.99], [-4.34, 6.88, 48.66], [-0.87, 8.02, 48.66], [-0.01, 5.84, 48.65], [-3.44, 4.67, 48.65], [-2.34, 6.75, 47.34], [-1.0, 10.02, 47.34], [-0.19, 7.71, 46.33], [-1.57, 4.45, 46.33], [-2.83, 2.96, 45.0], [-1.7, 6.45, 45.02], [-2.54, 8.63, 45.03], [-3.73, 5.18, 45.01], [-1.55, 4.45, 43.7], [-0.21, 7.72, 43.7], [-0.98, 10.02, 42.68], [-2.32, 6.74, 42.68], [-4.32, 6.89, 41.37], [-0.82, 8.0, 41.36], [0.02, 5.81, 41.39], [-3.43, 4.66, 41.39], [-2.34, 6.75, 40.05], [-1.0, 10.02, 40.06], [-0.19, 7.71, 39.04], [-1.57, 4.45, 39.04], [-2.84, 2.96, 37.75], [-1.69, 6.43, 37.75], [-2.56, 8.6, 37.75], [-3.72, 5.18, 37.74], [-1.59, 4.44, 36.39], [-0.21, 7.7, 36.38], [-1.0, 9.99, 35.39], [-2.33, 6.81, 35.41], [-4.31, 6.79, 34.11], [-0.94, 8.04, 34.06], [0.03, 5.85, 33.96], [-3.41, 4.68, 34.19], [-2.38, 6.81, 32.76], [-0.81, 10.02, 32.74], [2.87, 4.56, 53.64], [-7.8, 10.62, 53.64], [-9.02, 9.23, 52.34], [1.48, 3.34, 52.33], [0.51, 5.52, 52.29], [-0.69, 2.11, 52.29], [-7.77, 10.62, 50.98], [2.88, 4.59, 50.97], [2.1, 6.94, 49.99], [0.73, 3.71, 49.99], [-1.27, 3.8, 48.66], [2.2, 4.95, 48.66], [-6.16, 11.99, 48.65], [-0.37, 1.59, 48.65], [0.73, 3.68, 47.34], [2.07, 6.95, 47.34], [2.88, 4.64, 46.33], [-7.72, 10.6, 46.33], [-8.97, 9.1, 45.0], [1.37, 3.37, 45.02], [0.53, 5.56, 45.03], [-0.66, 2.11, 45.01], [-7.69, 10.6, 43.7], [2.86, 4.64, 43.7], [2.09, 6.94, 42.68], [0.76, 3.67, 42.68], [-1.24, 3.82, 41.37], [2.25, 4.93, 41.36], [-6.12, 11.95, 41.39], [-0.36, 1.59, 41.39], [0.73, 3.68, 40.05], [2.07, 6.95, 40.06], [2.88, 4.64, 39.04], [-7.72, 10.6, 39.04], [-8.97, 9.12, 37.75], [1.4, 3.37, 37.71], [0.53, 5.54, 37.73], [-0.63, 2.13, 37.71], [-7.69, 10.62, 36.36], [2.89, 4.62, 36.36], [2.07, 6.88, 35.37], [0.72, 3.79, 35.41], [-1.26, 3.71, 34.09], [2.15, 4.94, 34.04], [-6.14, 11.98, 34.3], [-0.34, 1.59, 34.24], [0.71, 3.62, 32.76], [2.22, 6.92, 32.72]], "relaxed_positions_A": [[0.0, 0.0, 6.84], [0.0, 6.58, 6.94], [-0.0, 2.63, 6.95], [-6.91, 11.51, 8.64], [2.3, 6.9, 8.65], [2.32, 4.6, 10.28], [-2.32, 4.6, 10.28], [0.0, 0.0, 11.93], [0.0, 4.61, 11.93], [0.0, 6.91, 13.57], [0.0, 2.3, 13.57], [2.3, 2.3, 15.2], [2.3, 6.91, 15.2], [2.3, 4.61, 16.83], [-2.3, 4.61, 16.83], [0.0, 0.0, 18.48], [0.0, 4.61, 18.48], [0.0, 6.91, 20.13], [0.0, 2.3, 20.13], [2.3, 2.3, 21.76], [2.3, 6.91, 21.76], [2.3, 4.61, 23.39], [-2.3, 4.61, 23.39], [0.0, 0.0, 25.04], [0.0, 4.61, 25.04], [0.01, 6.89, 26.69], [-0.02, 2.32, 26.68], [2.27, 2.3, 28.34], [-2.3, 2.31, 28.37], [2.65, 4.6, 30.05], [-2.63, 4.6, 30.06], [0.01, 4.6, 30.21], [-4.61, 4.61, 6.84], [-4.61, 11.19, 6.94], [-4.61, 7.24, 6.95], [-2.3, 6.91, 8.64], [-2.31, 11.51, 8.65], [-2.29, 9.21, 10.28], [-6.93, 9.21, 10.28], [-4.61, 4.61, 11.93], [-4.61, 9.22, 11.93], [-4.61, 11.52, 13.57], [-4.61, 6.91, 13.57], [-2.3, 6.91, 15.2], [-2.3, 11.52, 15.2], [-2.3, 9.22, 16.83], [-6.91, 9.22, 16.83], [-4.61, 4.61, 18.48], [-4.61, 9.22, 18.48], [-4.61, 11.52, 20.13], [-4.61, 6.91, 20.13], [-2.3, 6.91, 21.76], [-2.3, 11.52, 21.76], [-2.3, 9.22, 23.39], [-6.91, 9.22, 23.39], [-4.61, 4.61, 25.04], [-4.61, 9.22, 25.04], [-4.66, 11.51, 26.66], [-4.63, 6.92, 26.66], [-2.32, 6.85, 28.3], [-2.35, 11.48, 28.27], [-2.06, 9.17, 29.94], [-7.32, 9.18, 29.96], [-4.69, 9.17, 30.1], [-3.25, 10.74, 53.56], [-4.69, 7.58, 53.56], [-5.91, 6.19, 52.25], [-4.64, 9.52, 52.24], [-5.6, 11.71, 52.2], [-6.8, 8.3, 52.2], [-4.66, 7.59, 50.89], [-3.24, 10.78, 50.88], [-4.01, 13.12, 49.9], [-5.38, 9.89, 49.9], [-7.38, 9.99, 48.57], [-3.91, 11.13, 48.57], [-3.05, 8.95, 48.56], [-6.48, 7.78, 48.56], [-5.38, 9.86, 47.25], [-4.04, 13.13, 47.25], [-3.23, 10.82, 46.24], [-4.61, 7.56, 46.24], [-5.87, 6.07, 44.92], [-4.74, 9.56, 44.93], [-5.58, 11.74, 44.94], [-6.77, 8.29, 44.92], [-4.58, 7.56, 43.61], [-3.25, 10.83, 43.61], [-4.02, 13.13, 42.59], [-5.35, 9.85, 42.59], [-7.36, 10.0, 41.28], [-3.86, 11.11, 41.28], [-3.02, 8.92, 41.3], [-6.47, 7.77, 41.3], [-5.38, 9.86, 39.96], [-4.04, 13.13, 39.97], [-3.23, 10.82, 38.95], [-4.61, 7.56, 38.95], [-5.87, 6.06, 37.66], [-4.73, 9.53, 37.63], [-5.55, 11.73, 37.63], [-6.75, 8.28, 37.66], [-4.6, 7.53, 36.33], [-3.27, 10.78, 36.33], [-3.77, 13.11, 35.4], [-5.4, 9.77, 35.26], [-7.35, 9.94, 33.97], [-3.98, 11.2, 34.04], [-2.99, 8.98, 33.95], [-6.45, 7.85, 33.72], [-5.34, 10.18, 32.61], [-4.27, 13.17, 32.87], [-0.17, 7.67, 53.56], [-1.62, 4.51, 53.56], [-2.84, 3.12, 52.25], [-1.56, 6.45, 52.24], [-2.53, 8.63, 52.2], [-3.73, 5.22, 52.2], [-1.59, 4.52, 50.89], [-0.16, 7.7, 50.88], [-0.94, 10.05, 49.9], [-2.31, 6.82, 49.9], [-4.31, 6.91, 48.57], [-0.84, 8.06, 48.57], [0.02, 5.88, 48.56], [-3.41, 4.7, 48.56], [-2.31, 6.79, 47.25], [-0.97, 10.06, 47.25], [-0.16, 7.74, 46.24], [-1.54, 4.49, 46.24], [-2.8, 2.99, 44.92], [-1.66, 6.48, 44.93], [-2.51, 8.67, 44.94], [-3.7, 5.22, 44.92], [-1.51, 4.49, 43.61], [-0.17, 7.75, 43.61], [-0.95, 10.05, 42.59], [-2.28, 6.78, 42.59], [-4.28, 6.93, 41.28], [-0.79, 8.04, 41.28], [0.06, 5.84, 41.3], [-3.4, 4.7, 41.3], [-2.31, 6.79, 39.96], [-0.97, 10.06, 39.97], [-0.16, 7.74, 38.95], [-1.54, 4.49, 38.95], [-2.8, 3.0, 37.63], [-1.64, 6.47, 37.64], [-2.51, 8.64, 37.66], [-3.68, 5.22, 37.63], [-1.55, 4.47, 36.31], [-0.18, 7.74, 36.3], [-0.94, 10.01, 35.32], [-2.29, 6.84, 35.33], [-4.23, 6.82, 34.01], [-0.9, 8.1, 33.96], [0.12, 5.87, 33.74], [-3.36, 4.72, 34.12], [-2.34, 6.84, 32.69], [-0.77, 10.05, 32.69], [2.9, 4.6, 53.56], [-7.76, 10.65, 53.56], [-8.98, 9.26, 52.25], [1.51, 3.38, 52.24], [0.54, 5.56, 52.2], [-0.66, 2.15, 52.2], [-7.73, 10.66, 50.89], [2.91, 4.63, 50.88], [2.14, 6.98, 49.9], [0.76, 3.75, 49.9], [-1.24, 3.84, 48.57], [2.24, 4.98, 48.57], [-6.13, 12.03, 48.56], [-0.34, 1.63, 48.56], [0.76, 3.72, 47.25], [2.1, 6.98, 47.25], [2.92, 4.67, 46.24], [-7.68, 10.63, 46.24], [-8.94, 9.14, 44.92], [1.41, 3.41, 44.93], [0.56, 5.6, 44.94], [-0.63, 2.15, 44.92], [-7.66, 10.64, 43.61], [2.9, 4.68, 43.61], [2.13, 6.98, 42.59], [0.79, 3.7, 42.59], [-1.21, 3.86, 41.28], [2.28, 4.97, 41.28], [-6.09, 11.99, 41.3], [-0.33, 1.62, 41.3], [0.76, 3.72, 39.96], [2.1, 6.98, 39.97], [2.92, 4.67, 38.95], [-7.68, 10.63, 38.95], [-8.93, 9.18, 37.64], [1.45, 3.41, 37.61], [0.56, 5.58, 37.66], [-0.59, 2.18, 37.62], [-7.64, 10.68, 36.29], [2.95, 4.67, 36.3], [2.08, 6.92, 35.27], [0.77, 3.89, 35.36], [-1.17, 3.74, 34.02], [2.24, 4.98, 33.93], [-6.08, 12.01, 34.36], [-0.3, 1.64, 34.31], [0.8, 3.49, 32.79], [2.38, 6.94, 32.64]], "largest_force_eV_per_A": 0.114}, "notes_on_the_results": {"warnings": ["HgCdTe₂'s bare levels, and so the dipole, are those of its partly filled plane, and may be far from a real surface's. So may the line-up, where the crystals hardly bond.", "The joined cell has rearranged, moving an atom of Hg in HgCdTe₂ by 1.5 Å, and another search could end elsewhere.", "Alone, the slab of HgCdTe₂ has rearranged, moving an atom of Hg by 1.5 Å, much as in the joined cell. Its bare levels are that slab's, and the work is measured against it.", "The comparison with measurements had no search of the whole zone, and took every spin–orbit shift from r²SCAN, so it doesn't test how the edges of HgCdTe₂ and BiF₃ are found here."]}, "run_times": ["structure search with the learned potential PET-MAD and D3 (208 atoms): 1,361 s on 16 vCPUs (AMD EPYC).", "r²SCAN+rVV10 potentials and edges of a bulk crystal in our DFT code, 2 runs (4 to 16 atoms): 4 to 6 s each on 16 vCPUs (AMD EPYC).", "HSE06 band edges of a bulk crystal in our DFT code, 2 runs (4 to 16 atoms): 8 to 12 s each on 16 vCPUs (AMD EPYC, Intel Xeon).", "r²SCAN+rVV10 relaxation of a slab in our DFT code, 4 runs (64 to 208 atoms): 96 to 3,757 s each on 16 vCPUs (AMD EPYC, Intel Xeon).", "r²SCAN+rVV10 single point of a slab in our DFT code, 3 runs (64 to 208 atoms): 75 to 536 s each on 16 vCPUs (AMD EPYC, Intel Xeon).", "HSE06 band edges of HgCdTe₂, at listed points and over the zone, in our DFT code (4 atoms): 13 s on 16 vCPUs (AMD EPYC).", "HSE06 band edges of HgCdTe₂ over the zone, without and with spin–orbit coupling, each started from r²SCAN, in our DFT code (4 atoms): 36 s on 16 vCPUs (Intel Xeon).", "HSE06 band edges of BiF₃, at listed points and over the zone, in our DFT code (16 atoms): 13 s on 16 vCPUs (AMD EPYC).", "HSE06 band edges of BiF₃ over the zone, without and with spin–orbit coupling, each started from r²SCAN, in our DFT code (16 atoms): 72 s on 16 vCPUs (Intel Xeon)."]}